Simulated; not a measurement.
{"formula": "Mg3PtH6", "space_group": "Cmc2_1", "property": "effective masses", "method": {"name": "r²SCAN without spin–orbit coupling or phonons, as the bare bands' conductivity masses, averaged over each edge's carriers at 300 K", "program": "The DFT code and BoltzTraP2 26.3.1", "known_error": "In our tests against HSE06 with spin–orbit coupling, r²SCAN's mean masses were 8% off for the electrons of 12 semiconductors and 13% off for the holes of nine, which were mostly too light."}, "notes": ["A carrier's mass is the harmonic mean over directions.", "The distance to the next band is the least at one k-point, among the states within 0.1 eV of the edge.", "Coordinates of k are in the reciprocal axes of the conventional cell.", "The remaining notes are on the crystal's structure and ground state.", "The gap in r²SCAN is typically 20 to 30% too narrow, by our tests."], "values": {"electron_mass_mₑ": 1.1, "electron_masses_by_direction_mₑ": {"along b": 0.73, "along a": 0.84, "along c": 3.9}, "electron_density_of_states_mass_mₑ": 2.9, "effective_density_of_conduction_states_at_300_K_per_cm3": 1.2e+20, "conduction_bottom_at": "zone-boundary point k = (0.5, 0.5, 0)", "distance_to_the_next_conduction_band_eV": 0.23, "hole_mass_mₑ": 0.75, "hole_masses_by_direction_mₑ": {"along a": 0.37, "along b": 1.2, "along c": 2.4}, "hole_density_of_states_mass_mₑ": 1.1, "effective_density_of_valence_states_at_300_K_per_cm3": 3.1e+19, "valence_top_at": "zone-boundary point k = (0, 1, 0)", "distance_to_the_next_valence_band_eV": 0.0}, "structure": {"cell": {"a": 8.158, "b": 10.379, "c": 4.54}, "sites": [["Mg", "4a", 0, 0.1016, 0], ["Mg", "8b", 0.1938, 0.3915, 0.0587], ["Pt", "4a", 0, 0.3136, 0.5582], ["H", "4a", 0, 0.2613, 0.218], ["H", "4a", 0, 0.4476, 0.7517], ["H", "8b", 0.1513, 0.2309, 0.7549], ["H", "8b", 0.1538, 0.0143, 0.2791]], "relaxed_in": "r²SCAN", "starting_structure": "a guess, made by putting other elements into a known structure and scaling its cell"}, "ground_state": {"method": "r²SCAN", "program": "dft", "energy_above_hull_meV_per_atom": 119, "magnetic_order": "none"}, "run_times": {"this_property": ["r²SCAN single point with band energies, 6 runs (20 atoms, 54 k-points): from 13 s (bands at 258 k-points) to 30 s (bands at 320 k-points) on 16 vCPUs (Intel Xeon), summing to 1.9 min.", "BoltzTraP2, band interpolation and Boltzmann transport (20 atoms, 4 bands, 812 irreducible k-points): 28 s on 4 vCPUs (Intel Xeon).", "Together these used 33 vCPU-minutes."]}}